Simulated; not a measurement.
{"formula": "LaNi2GaGe", "space_group": "P4/nmm", "property": "plasma frequency and Fermi velocity", "method": {"name": "r²SCAN", "program": "The DFT code and BoltzTraP2 26.3.1", "known_error": "In our tests on 28 metals, its plasma frequencies missed the measured ones by 13% in the median and were mostly too high, most of all in the magnets Fe and FeSn, at 1.7 and 2.6 times the measured."}, "notes": ["BoltzTraP2 interpolated the bands from 312 irreducible k-points. The sums over the Fermi surface are at 300 K, without spin–orbit coupling. The plasma frequency is Drude's, unscreened. All electrons are taken to have one mean free path λ, which isn't calculated. Correlations that make electrons heavier are left out."], "structure": {"origin_choice": 2, "cell": {"a": 4.185, "c": 9.808}, "sites": [["La", "2c", 0.25, 0.25, 0.2465], ["Ni", "2a", 0.75, 0.25, 0], ["Ni", "2c", 0.25, 0.25, 0.632], ["Ga", "2b", 0.75, 0.25, 0.5], ["Ge", "2c", 0.25, 0.25, 0.8773]], "relaxed_in": "r²SCAN", "starting_structure": "a guess, made by putting other elements into another crystal's structure, and relaxing or resizing it with learned potentials"}, "values": {"plasma_frequency_eV": 4.32, "rms_fermi_velocity_1e5_m_per_s": 3.97, "resistivity_times_mean_free_path_1e-16_ohm_m2": 11.0, "lowest_plasma_frequency_eV": 3.36, "highest_plasma_frequency_eV": 4.73, "resistivity_times_mean_free_path_along_best_axis_1e-16_ohm_m2": 9.03, "resistivity_times_mean_free_path_along_worst_axis_1e-16_ohm_m2": 19.1}, "ground_state": {"method": "r²SCAN", "program": "dft", "energy_above_hull_meV_per_atom": 0, "magnetic_order": "none"}, "notes_on_the_results": {"notes": ["The plasma frequency is 4.73 eV in the ab plane and 3.36 along c, with a root mean square of 4.32. On their own k-mesh, these sums have 0.78 states per eV and atom at the Fermi level.", "The resistivity times λ is 9.03 × 10⁻¹⁶ Ω m² in the ab plane and 19.1 along c, with a harmonic mean of 11.0."]}, "run_times": {"this_property": ["r²SCAN single point with band energies (10 atoms, 256 k-points, bands at 56 k-points): 18 s on 4 vCPUs (AMD EPYC).", "r²SCAN single point with band energies, 4 runs (10 atoms, 256 k-points): from 10 s (bands at 126 k-points) to 22 s (bands at 320 k-points) on 16 vCPUs (AMD EPYC), summing to 60 s.", "BoltzTraP2, band interpolation and Boltzmann transport, 3 runs (10 atoms, 8 bands): from 3 s (56 irreducible k-points) to 6 s (312 irreducible k-points) on 4 vCPUs (AMD EPYC), summing to 14 s.", "Together these used 18 vCPU-minutes."]}}